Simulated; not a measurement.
{"material": "Pmmn Cu₃Ge(100) on Fm-3m PbSe(111)", "family": "metals on semiconductors and insulators", "design": {"substrate": "PbSe", "film": "Cu3Ge", "fit": 1}, "method": "One abrupt interface between two stoichiometric slabs in vacuum, at 0 K, with the film strained to the substrate. Indices are on the axes of each space group's standard setting. Each crystal was relaxed beforehand in r²SCAN+rVV10 in VASP. The learned potential PET-MAD ranked its faces and endings, and with D3 chose the arrangement, and but for magnetic metals and some other magnets set the film's thinning and inner displacements and each slab's far face, which DFT holds as they are. r²SCAN+rVV10 in our DFT code (PAW, 480 eV, dipole correction) relaxed up to 6 Å on each side of the interface, and the same atoms of each slab alone, for up to three pairs of endings. The values are those of the pair with the highest work of separation less the cost of its two cuts, which is the potential's less what the bare slabs gain in DFT. Band edges are those of the unstrained bulk crystals in HSE06, plus any spin–orbit shift, lined up by the atoms' potentials in each slab's middle, and followed to the interface along any field there. The spin–orbit shifts of PbSe are HSE06's own, on that build. They're how far the whole zone's edges move, against the mean potential, when the coupling is turned on.", "check_against_measurements": {"summary": "The barriers were compared with published measurements on 249 pairs, whatever face was measured and with a pair's two barriers related by its measured gap, and were 0.45 eV off for electrons and 0.53 for holes (root mean square), with the largest misses on wide gaps. Their differences between two substrates under one metal beat predicting none, though for electrons only narrowly without the gaps of over 5 eV, but those between two metals on one substrate didn't: they were 0.44 eV off against 0.38, though 70% of those measured at 0.2 eV or more had the right sign. The works were compared with those of 62 pairs, mostly from liquid drops on ceramics or glass and then raised by 28% (the median by which the solid metals' calculated surface energies exceed their liquids' measured surface tensions), and were 0.76 J/m² too high on average, most of all on nitrides, SiC and diamond, and their differences were worse than predicting none (1.04 against 0.54 J/m²). The dipole is unchecked. Where two metals' barriers were calculated to differ by 0.65 eV or more, the measured difference was typically a third of that, so a ranking of metals is the calculation's, and may not hold in real contacts. The 25 electron barriers that were calculated at 0.6 eV or less, with 1.5 eV or more for holes, were 0.5 eV too low on average. About a fifth of the library was added after this comparison: most of its magnets, ordered alloys and semimetals, every crystal of over 24 atoms, and those with Pr, Nd or a noble gas. Eleven electron barriers with those metals, seven of them Cr's, were then 0.77 eV off, or 0.43 without Cr on BN, which was 2.2 eV too low. Three more were stopped unfinished.", "properties": {"electron barrier": {"bar": "missed, with an error in a change of substrate of 0.63 eV, against a bar of 0.40 and 1.31 for predicting no change", "least_change_taken_as_resolved": "0.65 eV"}, "hole barrier": {"bar": "missed, with an error in a change of substrate of 0.80 eV, against a bar of 0.40 and 1.71 for predicting no change", "least_change_taken_as_resolved": "0.8 eV"}}, "failed": {"a barrier's change between two metals on one substrate": "an error of 0.44 eV, against a bar of 0.40 and 0.38 for predicting no change", "work of separation": "an error in a change of 1.04 J/m², against a bar of 0.45 and 0.54 for predicting no change"}}, "known_limit": "Against measurements of liquid metals on crystals with a gap, this method's works of separation did worse than predicting no change. They are those of ideal, clean faces, and can be many times the measured ones, above all on diamond, SiC and nitrides. Our DFT code often warns that a k-mesh, which is shifted off Γ, lacks the crystal's symmetry. For 107 bulk crystals with that warning, the HSE06 gaps were within 0.1 eV of VASP's. Its effect on the slabs is untested.", "warnings": ["Nothing tests how far the two crystals would react in time, or whether this interface could be grown. Other faces, endings or oxygen contents can give very different values."], "caution": "Some of these results are doubtful; see the notes after them.", "substrate": {"formula": "PbSe", "space_group": "Fm-3m", "lattice_lengths_A": [6.145, 6.145, 6.145], "face": "(111)", "cells_in_the_ending": 2, "outer_planes_before_relaxing": "Pb, Se₂ at 1.8 Å", "on_the_relaxed_bare_face": "each element's outermost atom lies at a depth of 0.0 Å for Pb and 1.3 Å for Se", "hse06_gap_eV": 0.15, "r2scan_rvv10_gap_without_spin_orbit_coupling_eV": 0.57, "spin_orbit_coupling_included": true, "bare_ionisation_energy_eV": 4.08, "bare_electron_affinity_eV": 3.93}, "film": {"formula": "Cu3Ge", "space_group": "Pmmn", "lattice_lengths_A": [4.158, 5.218, 4.519], "face": "(100)", "cells_in_the_ending": 1, "outer_planes_before_relaxing": "Cu₃Ge, Cu₃Ge at 2.1 Å", "on_the_relaxed_bare_face": "each element's outermost atom lies at a depth of 0.0 Å for Ge and 0.1 Å for Cu", "note": "The lattice lengths are the unstrained crystal's, and the bare levels the strained film's.", "bare_work_function_eV": 4.88}, "fit": "3 cells of Cu₃Ge(100) on 4 of PbSe(111), with [001] along [1-10], in 65.4 Å² and 128 atoms; the film is strained by −3.9% and −3.9% in the plane and +4.2% along its normal", "values": {"electron_barrier_eV": 0.21, "hole_barrier_eV": -0.06, "work_of_separation_J_per_m2": 0.53, "shortest_distance_across_A": 2.73, "interface_dipole_eV": 0.75}, "standard_errors": {"electron_barrier_eV": 0.2, "hole_barrier_eV": 0.2, "interface_dipole_eV": 0.2}, "definitions": {"electron_barrier_eV": "The substrate's conduction edge less the Fermi level.", "hole_barrier_eV": "The Fermi level less the substrate's valence edge.", "work_of_separation_J_per_m2": "The energy to part the interface into two relaxed slabs, with the film still strained.", "shortest_distance_across_A": "The shortest distance between an atom of the substrate and one of the film.", "interface_dipole_eV": "How far joining raises the film's levels against the substrate's, from where a common vacuum level puts them.", "standard_errors": "Rough allowances for tied endings, a field in a slab, charge in r²SCAN's bands or a semimetal's gap on the k-mesh. They aren't statistical, and leave out the method's own error."}, "search": ["the learned potential PET-MAD, with D3's dispersion, relaxed 32 placings, and has a work of separation of 0.68 J/m² for this one", "PbSe(111) is made neutral by a partly filled outer plane, and ends, before relaxing and in 2 cells of its face, in Pb, Se₂ at 1.8 Å", "Cu₃Ge ends, before relaxing and in one cell of its face, in Cu₃Ge, Cu₃Ge at 2.1 Å"], "other_endings": [], "bonding": "shortest distance across 2.73 Å (Cu–Pb, the film's atom first); contacts within 1.17 times their covalent radii and 0.7 Å of both atoms' shortest: Cu–Pb 4.6 per nm² at 2.73–3.07 Å", "structure": {"cell_A": [[-2.173, 3.763, 0.0], [-13.036, -7.526, 0.0], [0.0, 0.0, 51.2]], "symbols": "Pb Se Se Pb Pb Se Se Pb Pb Se Se Pb Pb Se Se Pb Pb Se Se Pb Pb Se Se Pb Pb Se Se Pb Pb Se Se Pb Pb Se Se Pb Pb Se Se Pb Pb Se Se Pb Pb Se Se Pb Pb Se Se Pb Pb Se Se Pb Cu Cu Cu Ge Cu Cu Cu Ge Cu Cu Cu Ge Cu Cu Cu Ge Cu Cu Cu Ge Cu Cu Cu Ge Cu Cu Cu Ge Cu Cu Cu Ge Cu Cu Cu Ge Cu Cu Cu Ge Cu Cu Cu Ge Cu Cu Cu Ge Cu Cu Cu Ge Cu Cu Cu Ge Cu Cu Cu Ge Cu Cu Cu Ge Cu Cu Cu Ge Cu Cu Cu Ge", "substrate_atoms": 56, "positions_from_the_learned_potential_A": [[-4.45, 2.45, 6.82], [-4.28, -2.46, 8.31], [-2.26, 1.2, 8.19], [-2.18, 3.75, 10.13], [-4.4, -0.03, 9.99], [-2.12, -1.22, 11.88], [-6.57, -1.28, 11.82], [-4.35, -2.51, 13.63], [-2.17, 1.25, 13.63], [-0.0, -0.0, 15.4], [-4.35, -0.0, 15.4], [-2.17, -1.25, 17.17], [-6.52, -1.25, 17.17], [-4.35, -2.51, 18.95], [-2.17, 1.25, 18.95], [-0.0, -0.0, 20.72], [-4.35, -0.0, 20.72], [-2.17, -1.25, 22.5], [-6.52, -1.25, 22.5], [-4.35, -2.51, 24.27], [-2.17, 1.25, 24.27], [-15.16, -3.74, 26.03], [-4.37, -0.01, 25.94], [-2.1, -1.2, 27.89], [-6.54, -1.27, 27.75], [-4.38, -2.52, 29.47], [-2.22, 1.24, 29.56], [-4.39, -0.02, 30.92], [-10.97, -1.32, 6.82], [-10.8, -6.23, 8.31], [-8.78, -2.56, 8.19], [-8.7, -0.01, 10.13], [-10.92, -3.79, 9.99], [-8.64, -4.98, 11.88], [-13.09, -5.05, 11.82], [-10.86, -6.27, 13.63], [-8.69, -2.51, 13.63], [-6.52, -3.76, 15.4], [-10.86, -3.76, 15.4], [-8.69, -5.02, 17.17], [-13.04, -5.02, 17.17], [-10.86, -6.27, 18.95], [-8.69, -2.51, 18.95], [-6.52, -3.76, 20.72], [-10.86, -3.76, 20.72], [-8.69, -5.02, 22.5], [-13.04, -5.02, 22.5], [-10.86, -6.27, 24.27], [-8.69, -2.51, 24.27], [-6.5, -3.75, 25.97], [-10.91, -3.79, 25.97], [-8.64, -4.98, 27.87], [-13.06, -5.03, 27.88], [-12.97, -2.47, 29.58], [-8.65, -2.48, 29.48], [-10.69, -3.66, 31.0], [-4.17, 0.93, 44.28], [-12.87, -6.6, 44.25], [-1.99, -0.32, 44.25], [-1.99, 2.17, 44.38], [-2.72, 3.43, 42.1], [-13.6, -5.33, 42.11], [-2.72, 0.95, 42.11], [-2.75, -1.54, 42.13], [-4.19, 0.95, 39.98], [-12.87, -6.58, 39.97], [-2.01, -0.31, 39.97], [-2.0, 2.18, 39.95], [-0.56, -0.32, 37.81], [-13.59, -5.33, 37.82], [-2.73, 0.94, 37.82], [-2.74, -1.55, 37.86], [-4.19, 0.96, 35.71], [-12.86, -6.57, 35.68], [-2.01, -0.31, 35.69], [-1.99, 2.19, 35.66], [-0.56, -0.29, 33.46], [-13.6, -5.31, 33.51], [-2.72, 0.96, 33.54], [-2.72, -1.53, 33.52], [-12.86, -4.09, 44.28], [-8.52, -4.09, 44.25], [-10.68, -5.34, 44.25], [-10.68, -2.85, 44.38], [-11.41, -1.59, 42.1], [-9.26, -2.83, 42.11], [-11.41, -4.07, 42.11], [-11.44, -6.56, 42.13], [-12.88, -4.07, 39.98], [-8.53, -4.07, 39.97], [-10.7, -5.32, 39.97], [-10.69, -2.84, 39.95], [-9.24, -5.33, 37.81], [-9.24, -2.83, 37.81], [-11.42, -4.08, 37.83], [-11.43, -6.56, 37.85], [-12.88, -4.05, 35.7], [-8.51, -4.07, 35.67], [-10.71, -5.33, 35.69], [-10.68, -2.84, 35.67], [-9.25, -5.32, 33.51], [-9.24, -2.81, 33.51], [-11.44, -4.08, 33.58], [-11.45, -6.57, 33.45], [-8.52, -1.58, 44.28], [-4.18, -1.58, 44.25], [-6.34, -2.83, 44.25], [-6.34, -0.34, 44.38], [-7.07, 0.92, 42.1], [-4.91, -0.32, 42.11], [-7.07, -1.56, 42.11], [-7.09, -4.05, 42.13], [-8.53, -1.56, 39.98], [-4.18, -1.56, 39.97], [-6.36, -2.82, 39.97], [-6.34, -0.33, 39.95], [-4.9, -2.83, 37.81], [-4.9, -0.32, 37.82], [-7.07, -1.58, 37.81], [-7.08, -4.06, 37.84], [-8.54, -1.55, 35.66], [-4.18, -1.56, 35.69], [-6.36, -2.82, 35.66], [-6.35, -0.34, 35.66], [-4.91, -2.81, 33.46], [-4.91, -0.31, 33.58], [-7.09, -1.56, 33.49], [-7.09, -4.05, 33.39]], "relaxed_positions_A": [[-4.45, 2.45, 6.82], [-4.28, -2.46, 8.31], [-2.26, 1.2, 8.19], [-2.18, 3.75, 10.13], [-4.4, -0.03, 9.99], [-2.12, -1.22, 11.88], [-6.57, -1.28, 11.82], [-4.35, -2.51, 13.63], [-2.17, 1.25, 13.63], [0.0, 0.0, 15.4], [-4.35, 0.0, 15.4], [-2.17, -1.25, 17.17], [-6.52, -1.25, 17.17], [-4.35, -2.51, 18.95], [-2.17, 1.25, 18.95], [0.0, 0.0, 20.72], [-4.35, 0.0, 20.72], [-2.17, -1.25, 22.5], [-6.52, -1.25, 22.5], [-4.35, -2.51, 24.27], [-2.17, 1.25, 24.27], [-15.18, -3.75, 26.08], [-4.36, -0.01, 26.01], [-2.09, -1.21, 27.93], [-6.52, -1.25, 27.67], [-4.43, -2.55, 29.49], [-2.23, 1.23, 29.66], [-4.43, -0.03, 30.85], [-10.97, -1.32, 6.82], [-10.8, -6.23, 8.31], [-8.78, -2.56, 8.19], [-8.7, -0.01, 10.13], [-10.92, -3.79, 9.99], [-8.64, -4.98, 11.88], [-13.09, -5.05, 11.82], [-10.86, -6.27, 13.63], [-8.69, -2.51, 13.63], [-6.52, -3.76, 15.4], [-10.86, -3.76, 15.4], [-8.69, -5.02, 17.17], [-13.04, -5.02, 17.17], [-10.86, -6.27, 18.95], [-8.69, -2.51, 18.95], [-6.52, -3.76, 20.72], [-10.86, -3.76, 20.72], [-8.69, -5.02, 22.5], [-13.04, -5.02, 22.5], [-10.86, -6.27, 24.27], [-8.69, -2.51, 24.27], [-6.52, -3.76, 26.0], [-10.92, -3.79, 26.04], [-8.61, -4.97, 27.89], [-13.03, -5.01, 27.79], [-13.0, -2.49, 29.63], [-8.64, -2.48, 29.55], [-10.71, -3.67, 30.93], [-4.16, 0.92, 44.34], [-12.85, -6.61, 44.31], [-1.98, -0.33, 44.31], [-1.97, 2.16, 44.44], [-2.7, 3.42, 42.17], [-13.59, -5.34, 42.17], [-2.71, 0.94, 42.17], [-2.73, -1.55, 42.19], [-4.17, 0.94, 40.04], [-12.86, -6.59, 40.03], [-2.0, -0.32, 40.03], [-1.98, 2.17, 40.01], [-0.55, -0.29, 37.85], [-13.58, -5.32, 37.84], [-2.72, 0.95, 37.84], [-2.74, -1.54, 37.89], [-4.17, 0.95, 35.69], [-12.85, -6.58, 35.68], [-2.0, -0.31, 35.72], [-1.98, 2.18, 35.62], [-0.55, -0.28, 33.45], [-13.58, -5.31, 33.48], [-2.71, 0.96, 33.5], [-2.71, -1.53, 33.52], [-12.85, -4.1, 44.34], [-8.51, -4.1, 44.31], [-10.67, -5.35, 44.31], [-10.66, -2.86, 44.44], [-11.39, -1.6, 42.17], [-9.24, -2.84, 42.17], [-11.4, -4.08, 42.17], [-11.42, -6.57, 42.19], [-12.86, -4.08, 40.04], [-8.51, -4.08, 40.03], [-10.69, -5.33, 40.03], [-10.67, -2.85, 40.01], [-9.25, -5.31, 37.83], [-9.24, -2.82, 37.83], [-11.41, -4.07, 37.85], [-11.42, -6.56, 37.88], [-12.87, -4.06, 35.68], [-8.5, -4.06, 35.66], [-10.7, -5.33, 35.67], [-10.67, -2.84, 35.64], [-9.24, -5.3, 33.49], [-9.23, -2.79, 33.47], [-11.43, -4.07, 33.53], [-11.44, -6.57, 33.37], [-8.5, -1.59, 44.34], [-4.16, -1.59, 44.31], [-6.32, -2.84, 44.31], [-6.32, -0.35, 44.44], [-7.05, 0.91, 42.17], [-4.9, -0.33, 42.17], [-7.05, -1.57, 42.17], [-7.07, -4.06, 42.19], [-8.51, -1.57, 40.04], [-4.17, -1.57, 40.03], [-6.34, -2.82, 40.03], [-6.33, -0.34, 40.01], [-4.91, -2.81, 37.84], [-4.9, -0.31, 37.84], [-7.07, -1.56, 37.83], [-7.08, -4.05, 37.87], [-8.52, -1.55, 35.65], [-4.16, -1.56, 35.69], [-6.35, -2.83, 35.66], [-6.34, -0.34, 35.62], [-4.91, -2.8, 33.44], [-4.9, -0.3, 33.53], [-7.08, -1.56, 33.46], [-7.07, -4.04, 33.31]], "largest_force_eV_per_A": 0.013}, "notes_on_the_results": {"warnings": ["PbSe's bare levels, and so the dipole, are those of its partly filled plane, and may be far from a real surface's. So may the line-up, where the crystals hardly bond.", "Spin–orbit coupling may close or invert PbSe's gap, so its edges may be out by a few tenths of an eV.", "The Fermi level has reached r²SCAN's own valence band, whose carriers hold it back, so the barriers are less sure. The edges are read just behind the relaxed atoms.", "A negative barrier's size isn't reliable, since the edges were corrected after the charge had settled, and the k-mesh misses the band's extremum. It means that there is little or no barrier, and that the other is about the gap.", "The comparison with measurements had no search of the whole zone, and took every spin–orbit shift from r²SCAN, so it doesn't test how the edges of PbSe are found here."]}, "run_times": ["structure search with the learned potential PET-MAD and D3 (128 atoms): 207 s on 16 vCPUs (AMD EPYC).", "r²SCAN+rVV10 potentials and edges of a bulk crystal in our DFT code (2 atoms): 4 s on 16 vCPUs (AMD EPYC).", "HSE06 band edges of a bulk crystal in our DFT code (2 atoms): 6 s on 16 vCPUs (AMD EPYC).", "r²SCAN+rVV10 relaxation of a slab in our DFT code, 3 runs (56 to 128 atoms): 218 to 889 s each on 16 vCPUs (AMD EPYC, Intel Xeon).", "r²SCAN+rVV10 single point of a slab in our DFT code, 3 runs (56 to 128 atoms): 77 to 376 s each on 16 vCPUs (AMD EPYC, Intel Xeon).", "HSE06 band edges of PbSe, at listed points and over the zone, in our DFT code (2 atoms): 9 s on 16 vCPUs (Intel Xeon).", "HSE06 band edges of PbSe over the zone, without and with spin–orbit coupling, each started from r²SCAN, in our DFT code (2 atoms): 41 s on 16 vCPUs (Intel Xeon)."]}